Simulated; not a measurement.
{"series": "Wet etching by F⁻, with 3 further water molecules: Si–Si bonds of a centre with OH in cages cut from silicon", "what_changes": "the site", "about": "These values are gathered from the members' own records, and the series may have further members that aren't given here. A pair of members is compared in the methods that have both. The methods disagree on it if two put it in opposite orders, each by more than any stated margin, and it's otherwise too close to tell if one is within that margin. Signs are counted likewise. A percentage is null where the mean size is within the margin. Agreement between methods doesn't show that they're right.", "quantities": [{"quantity": "the free-energy barrier at 25 °C, in kJ/mol, as the largest rise from the separate reactants, their complex or an intermediate", "methods_and_checks": ["Each cluster is a free molecule, whose name gives the bond that breaks after a dash, or as atoms 1 and 2 of its SMILES, and one step's rate isn't a film's etch rate. The functionals' values are def2-TZVPD single points by PySCF 2.15.1, in SMD water unless another continuum is named, on B3LYP-D4's structures, which a learned potential proposed, and with B3LYP-D4's vibrations. Any CCSD(T) is Psi4 1.11's DLPNO, with MP2's correction to the basis limit and ωB97M-V's solvation. The separate reactants are the cluster alone, and the etchant with its waters, each at 1 mol/L but for water, which is pure. Every method's barrier is along the path whose top is the lowest found by ωB97M-V, though it may start from a minimum beside that path, and every method's highest free energy is on that same path, which needn't be the lowest by the other methods. These calculations missed their check against measurements. ωB97M-V's barriers are 13 kJ/mol (17%) off on average for molecules in water, and order 49 of 53 clearly different pairs rightly, but its differences are about as far off as the measured ones are large. Against films' etch rates it's 27 kJ/mol (30%) off for Si, Ge and their compounds, and 44 (54%) too low for metals' oxides. It orders only 24 of 35 clear pairs of films rightly, and wrongly makes nitride faster than silica in dilute HF, and Ge slower than Si in H₂O₂."], "members": [{"member": "Si(OH)–Si at a corner of a ten-atom cage cut from silicon and capped with H, as on a (111) face", "note": "Associative.", "ωB97M-V": 64.1, "PBE0-D3(BJ)": 70.0, "r²SCAN-D4": 58.1, "LC-ωPBE-D3(BJ)": 90.7, "ωB97M-V in C-PCM": 57.5}, {"member": "Si(OH)₂–Si on an edge of a ten-atom cage cut from silicon and capped with H, as on a (100) face", "note": "Associative.", "ωB97M-V": 33.2, "PBE0-D3(BJ)": 41.2, "r²SCAN-D4": 31.8, "LC-ωPBE-D3(BJ)": 53.5, "ωB97M-V in C-PCM": 32.6}, {"member": "Si(OH)–Si across the dimer of a nine-atom cage cut from Si(100) and capped with H", "note": "Associative.", "ωB97M-V": 36.3, "PBE0-D3(BJ)": 46.2, "r²SCAN-D4": 37.2, "LC-ωPBE-D3(BJ)": 58.9, "ωB97M-V in C-PCM": 31.2}, {"member": "Si(OH)–Si under the dimer of a nine-atom cage cut from Si(100) and capped with H", "note": "Associative.", "ωB97M-V": 48.7, "PBE0-D3(BJ)": 56.8, "r²SCAN-D4": 52.8, "LC-ωPBE-D3(BJ)": 75.2, "ωB97M-V in C-PCM": 41.8}], "agreement": {"margin": 4.0, "all methods": {"on_each_member's_sign": {"agree": 4, "disagree": 0}, "on_each_pair's_order": {"agree": 5, "disagree": 0, "too_close_to_tell": 1}}, "PBE0-D3(BJ) against ωB97M-V": {"on_each_member's_sign": {"agree": 4, "disagree": 0}, "on_each_pair's_order": {"agree": 5, "disagree": 0, "too_close_to_tell": 1}, "mean_difference": 7.98, "mean_absolute_difference_as_percent_of_the_mean_size": 17.5, "mean_absolute_difference_in_changes_between_members_as_percent_of_their_mean_size": 11.5}, "r²SCAN-D4 against ωB97M-V": {"on_each_member's_sign": {"agree": 4, "disagree": 0}, "on_each_pair's_order": {"agree": 5, "disagree": 0, "too_close_to_tell": 1}, "mean_difference": -0.6, "mean_absolute_difference_as_percent_of_the_mean_size": 6.8, "mean_absolute_difference_in_changes_between_members_as_percent_of_their_mean_size": 31.0}, "LC-ωPBE-D3(BJ) against ωB97M-V": {"on_each_member's_sign": {"agree": 4, "disagree": 0}, "on_each_pair's_order": {"agree": 5, "disagree": 0, "too_close_to_tell": 1}, "mean_difference": 24.0, "mean_absolute_difference_as_percent_of_the_mean_size": 52.7, "mean_absolute_difference_in_changes_between_members_as_percent_of_their_mean_size": 21.7}, "ωB97M-V in C-PCM against ωB97M-V": {"on_each_member's_sign": {"agree": 4, "disagree": 0}, "on_each_pair's_order": {"agree": 5, "disagree": 0, "too_close_to_tell": 1}, "mean_difference": -4.8, "mean_absolute_difference_as_percent_of_the_mean_size": 10.5, "mean_absolute_difference_in_changes_between_members_as_percent_of_their_mean_size": 19.4}}}, {"quantity": "the path's highest free energy above the separate reactants at 25 °C, in kJ/mol", "methods_and_checks": ["Each cluster is a free molecule, whose name gives the bond that breaks after a dash, or as atoms 1 and 2 of its SMILES, and one step's rate isn't a film's etch rate. The functionals' values are def2-TZVPD single points by PySCF 2.15.1, in SMD water unless another continuum is named, on B3LYP-D4's structures, which a learned potential proposed, and with B3LYP-D4's vibrations. Any CCSD(T) is Psi4 1.11's DLPNO, with MP2's correction to the basis limit and ωB97M-V's solvation. The separate reactants are the cluster alone, and the etchant with its waters, each at 1 mol/L but for water, which is pure. Every method's barrier is along the path whose top is the lowest found by ωB97M-V, though it may start from a minimum beside that path, and every method's highest free energy is on that same path, which needn't be the lowest by the other methods. These calculations missed their check against measurements. ωB97M-V's barriers are 13 kJ/mol (17%) off on average for molecules in water, and order 49 of 53 clearly different pairs rightly, but its differences are about as far off as the measured ones are large. Against films' etch rates it's 27 kJ/mol (30%) off for Si, Ge and their compounds, and 44 (54%) too low for metals' oxides. It orders only 24 of 35 clear pairs of films rightly, and wrongly makes nitride faster than silica in dilute HF, and Ge slower than Si in H₂O₂."], "members": [{"member": "Si(OH)–Si at a corner of a ten-atom cage cut from silicon and capped with H, as on a (111) face", "ωB97M-V": 64.1, "PBE0-D3(BJ)": 70.0, "r²SCAN-D4": 58.1, "LC-ωPBE-D3(BJ)": 90.7, "ωB97M-V in C-PCM": 57.5}, {"member": "Si(OH)₂–Si on an edge of a ten-atom cage cut from silicon and capped with H, as on a (100) face", "ωB97M-V": 33.2, "PBE0-D3(BJ)": 41.2, "r²SCAN-D4": 31.8, "LC-ωPBE-D3(BJ)": 53.5, "ωB97M-V in C-PCM": 32.6}, {"member": "Si(OH)–Si across the dimer of a nine-atom cage cut from Si(100) and capped with H", "ωB97M-V": 36.3, "PBE0-D3(BJ)": 46.2, "r²SCAN-D4": 37.2, "LC-ωPBE-D3(BJ)": 58.9, "ωB97M-V in C-PCM": 31.2}, {"member": "Si(OH)–Si under the dimer of a nine-atom cage cut from Si(100) and capped with H", "ωB97M-V": 48.7, "PBE0-D3(BJ)": 56.8, "r²SCAN-D4": 52.8, "LC-ωPBE-D3(BJ)": 75.2, "ωB97M-V in C-PCM": 41.8}], "agreement": {"margin": 4.0, "all methods": {"on_each_member's_sign": {"agree": 4, "disagree": 0}, "on_each_pair's_order": {"agree": 5, "disagree": 0, "too_close_to_tell": 1}}, "PBE0-D3(BJ) against ωB97M-V": {"on_each_member's_sign": {"agree": 4, "disagree": 0}, "on_each_pair's_order": {"agree": 5, "disagree": 0, "too_close_to_tell": 1}, "mean_difference": 7.98, "mean_absolute_difference_as_percent_of_the_mean_size": 17.5, "mean_absolute_difference_in_changes_between_members_as_percent_of_their_mean_size": 11.5}, "r²SCAN-D4 against ωB97M-V": {"on_each_member's_sign": {"agree": 4, "disagree": 0}, "on_each_pair's_order": {"agree": 5, "disagree": 0, "too_close_to_tell": 1}, "mean_difference": -0.6, "mean_absolute_difference_as_percent_of_the_mean_size": 6.8, "mean_absolute_difference_in_changes_between_members_as_percent_of_their_mean_size": 31.0}, "LC-ωPBE-D3(BJ) against ωB97M-V": {"on_each_member's_sign": {"agree": 4, "disagree": 0}, "on_each_pair's_order": {"agree": 5, "disagree": 0, "too_close_to_tell": 1}, "mean_difference": 24.0, "mean_absolute_difference_as_percent_of_the_mean_size": 52.7, "mean_absolute_difference_in_changes_between_members_as_percent_of_their_mean_size": 21.7}, "ωB97M-V in C-PCM against ωB97M-V": {"on_each_member's_sign": {"agree": 4, "disagree": 0}, "on_each_pair's_order": {"agree": 5, "disagree": 0, "too_close_to_tell": 1}, "mean_difference": -4.8, "mean_absolute_difference_as_percent_of_the_mean_size": 10.5, "mean_absolute_difference_in_changes_between_members_as_percent_of_their_mean_size": 19.4}}}]}